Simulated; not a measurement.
{"title": "Be dissolved in NbO-type WN", "series": ["Be in conducting nitrides, between the sites", "Be in conducting nitrides, on a metal's site", "Be in conducting nitrides, on a non-metal's site", "Guests in NbO-type WN, between the sites", "Guests in NbO-type WN, on the N site", "Guests in NbO-type WN, on the W site"], "method": "Plane-wave PAW DFT in our DFT code, in a neutral periodic cell of the ideal crystal, of fixed size, at 0 K, with no zero-point energy or spin–orbit coupling. The learned potential PET-OMat-S 1.0 proposed starting structures, and gives none of the values. r²SCAN relaxed them with quicker settings: a 2×2×2 k-mesh, a smearing of 0.2 eV, coarser grids, larger cores for a host's late metals, and plane waves that fade out around 390 eV. r²SCAN's energies are single points at those structures, on a 6×6×6 mesh (interpolated from a coarser one) with that cutoff at 510 eV and a search for lower electronic and magnetic states, and are extrapolated from a smearing of 0.1 eV to none. PBEsol, RPBE and optB86b-vdW gave single points on the coarse mesh, with spin only where r²SCAN has moments and with those structures stretched to each one's own lattice, and take r²SCAN's correction for the mesh.", "definitions": "A solution energy is that of putting one guest atom in the crystal, and is positive where that costs energy. The guest comes from hexagonal close-packed Be. A removed host atom goes to a reservoir at either of two limits. Each is where the host meets that pure element (body-centred cubic W; N₂ gas) or, if that comes first, where the other element's vacancies cost nothing. Each method has its own limits, which are named as in r²SCAN. These are outer bounds, which ignore antisites, the host's other compounds and any that the guest would form. A relaxation volume is by how much the defect would swell a free crystal, from the cell's pressure. The strain energy is roughly what that swelling would take off the solution energy, and hasn't been taken off. A route's highest saddle includes the making of any vacancy, and so is its activation energy in equilibrium, along its easiest direction. Routes and sites that aren't listed aren't compared, and may be lower.", "known_errors": "These solution energies haven't been checked against measurements. Interstitials' barriers in compounds haven't been checked against measurements. In tests, a final mesh 1.6 times as dense moved 9 solution energies by 0.03 eV on average (0.9% of their size, and 0.06 eV at most). Cells of twice the size moved 15 solution energies by 0.05 eV on average (1.4% of their size, and 0.19 eV at most). VASP in our DFT code's place moved 9 solution energies by 0.01 eV on average (0.3% of their size, and 0.03 eV at most).", "host": {"name": "NbO-type WN", "structure": "NbO type, which is rock salt with ordered vacancies on a quarter of both sites", "space_group": "Pm-3m (221)", "r²SCAN lattice constants, Å": [4.101, 4.101, 4.101], "r²SCAN bulk modulus, GPa": 371, "supercell": "96 sites, at least 11.6 Å from their images", "formation energy, eV per atom": {"r²SCAN": -0.48, "PBEsol": -0.55, "RPBE": -0.24, "optB86b-vdW": -0.54}, "r²SCAN mean Bader charges, e": {"W": 1.51, "N": -1.51}, "r²SCAN chemical potentials, in eV from the pure elements'": {"W-rich": {"W": 0.0, "N": -0.96}, "N-rich": {"W": -0.96, "N": 0.0}}}, "sites": {"on the W site": {"solution energy, eV": {"against pure W": {"r²SCAN": 2.03, "PBEsol": 2.11, "RPBE": 1.82, "optB86b-vdW": 1.96}, "W-rich": {"r²SCAN": 2.03, "PBEsol": 2.11, "RPBE": 1.82, "optB86b-vdW": 1.96}, "N-rich": {"r²SCAN": 1.07, "PBEsol": 1.01, "RPBE": 1.34, "optB86b-vdW": 0.87}}, "agreement": "r²SCAN, PBEsol, RPBE and optB86b-vdW put its value against pure W from 1.82 to 2.11 eV, a spread of 14% of r²SCAN's value.", "in r²SCAN": {"guest's nearest atoms' distances, Å": {"N": [1.73, 1.73]}, "guest's Bader charge, e": 1.66, "guest's Bader volume, Å³": 2.3, "guest's moment, μB": 0.0, "relaxation volume, Å³": -3.6, "those distances in the perfect crystal, Å": {"N": [2.05, 2.05, 2.05, 2.05]}, "guest's distance from the site, Å": 0.44, "largest move of a host atom, Å": 0.1, "strain energy of the fixed cell, eV": 0.01, "atoms around the guest (x y z from it, Å)": "N -0.28 0.00 1.71; N 1.71 0.00 -0.29; N -2.33 0.00 -0.31; N -0.29 0.00 -2.36; W -0.30 -2.04 1.76; W -0.30 2.04 1.76; W 1.77 -2.03 -0.31; W 1.77 2.03 -0.31; W -2.37 -1.95 -0.31; W -2.37 1.95 -0.31; W -0.30 -1.96 -2.38; W -0.30 1.97 -2.38; N 1.75 -2.06 1.74; N 1.75 2.06 1.74"}}, "on the N site": {"solution energy, eV": {"against pure N": {"r²SCAN": 1.96, "PBEsol": 1.99, "RPBE": 1.5, "optB86b-vdW": 2.02}, "W-rich": {"r²SCAN": 1.01, "PBEsol": 0.9, "RPBE": 1.03, "optB86b-vdW": 0.93}, "N-rich": {"r²SCAN": 1.96, "PBEsol": 1.99, "RPBE": 1.5, "optB86b-vdW": 2.02}}, "agreement": "r²SCAN, PBEsol, RPBE and optB86b-vdW put its value against pure N from 1.50 to 2.02 eV, a spread of 27% of r²SCAN's value.", "in r²SCAN": {"guest's nearest atoms' distances, Å": {"N": [1.81, 1.93, 1.93, 1.93, 1.93]}, "guest's Bader charge, e": 1.74, "guest's Bader volume, Å³": 1.7, "guest's moment, μB": 0.0, "relaxation volume, Å³": 2.3, "those distances in the perfect crystal, Å": {"W": [2.05, 2.05, 2.05, 2.05]}, "guest's distance from the site, Å": 2.18, "largest move of a host atom, Å": 0.12, "strain energy of the fixed cell, eV": 0.01, "atoms around the guest (x y z from it, Å)": "N 0.00 0.00 -1.81; N 1.93 0.00 0.14; N 0.00 -1.93 0.14; N -1.93 0.00 0.14; N 0.00 1.93 0.14; W 0.00 -2.09 -1.96; W 0.00 2.09 -1.96; W 2.09 0.00 -1.96; W -2.09 0.00 -1.96; W 2.09 -2.09 0.15; W -2.09 -2.09 0.15; W 2.09 2.09 0.15; W -2.09 2.09 0.15; W 2.13 0.00 2.20; W -2.13 0.00 2.20; W 0.00 -2.13 2.20; W 0.00 2.14 2.20"}}, "added, as an interstitial": {"solution energy, eV": {"r²SCAN": -1.05, "PBEsol": -1.0, "RPBE": -0.75, "optB86b-vdW": -1.01}, "agreement": "r²SCAN, PBEsol, RPBE and optB86b-vdW put it from -1.05 to -0.75 eV, a spread of 29% of r²SCAN's value.", "in r²SCAN": {"form": "The guest lies off the sites, 2.05 Å from the nearest.", "guest's nearest atoms' distances, Å": {"N": [1.94, 1.94, 1.94, 1.94, 1.95, 1.96]}, "guest's Bader charge, e": 1.76, "guest's Bader volume, Å³": 1.5, "guest's moment, μB": 0.0, "relaxation volume, Å³": 3.4, "atoms around the guest (x y z from it, Å)": "N -1.94 0.00 0.00; N 0.00 1.94 -0.01; N 0.00 0.00 1.94; N 0.00 -1.94 -0.01; N 1.95 0.00 0.00; N 0.00 0.00 -1.96; W 0.00 2.04 2.08; W 0.00 -2.04 2.08; W -2.04 0.00 -2.09; W 2.05 0.00 -2.09; W -2.08 -2.09 -0.01; W -2.08 2.09 -0.01; W 2.09 -2.09 -0.01; W 2.09 2.09 -0.01; W -2.12 0.00 2.08; W 2.13 0.00 2.08; W 0.00 2.12 -2.09; W 0.00 -2.12 -2.09", "strain energy of the fixed cell, eV": 0.01}}}, "compared": {"W-rich": {"lowest of these sites": {"r²SCAN": "interstitial", "PBEsol": "interstitial", "RPBE": "interstitial", "optB86b-vdW": "interstitial"}, "each route's highest saddle over the guest on its lowest site, eV": {"as an interstitial": {"r²SCAN": 6.11, "PBEsol": 6.0, "RPBE": 5.65, "optB86b-vdW": 5.9}}}, "N-rich": {"lowest of these sites": {"r²SCAN": "interstitial", "PBEsol": "interstitial", "RPBE": "interstitial", "optB86b-vdW": "interstitial"}, "each route's highest saddle over the guest on its lowest site, eV": {"as an interstitial": {"r²SCAN": 6.11, "PBEsol": 6.0, "RPBE": 5.65, "optB86b-vdW": 5.9}}}}, "run_times": ["r²SCAN relaxation of the perfect supercell, in our DFT code (96 atoms): 46 s on 16 vCPUs (AMD EPYC).", "r²SCAN single points at the full cutoff, on the fine mesh with a search for lower electronic states, and on the coarse mesh, in our DFT code (96 atoms): 579 s on 16 vCPUs (AMD EPYC).", "single points in PBEsol, RPBE, optB86b-vdW, in our DFT code (96 atoms): 85 s on 8 vCPUs (AMD EPYC).", "relaxations of a reference crystal or molecule in each functional, in our DFT code, 8 runs (1 to 6 atoms): 6 to 14 s each on 8 vCPUs (AMD EPYC).", "a search for single sites' forms with the learned potential PET-OMat-S 1.0, which only proposes structures, 2 runs (96 atoms): 70 to 115 s each on 4 vCPUs (AMD EPYC).", "r²SCAN relaxations of one site, in our DFT code, 2 runs (96 atoms): 116 to 192 s each on 8 vCPUs (AMD EPYC 9755).", "r²SCAN single points at the full cutoff, on the fine mesh with a search for lower electronic states, and on the coarse mesh, in our DFT code, 4 runs (96 to 97 atoms): 34 to 44 s each on one H100.", "single points in PBEsol, RPBE, optB86b-vdW, in our DFT code, 3 runs (96 to 97 atoms): 11 to 13 s each on one H100.", "a search for forms and paths with the learned potential PET-OMat-S 1.0, which only proposes structures (97 atoms): 832 s on 8 vCPUs (Intel Xeon).", "a stretch of the search for the lowest path, which is many r²SCAN relaxations and elastic bands, in our DFT code, 2 runs (97 atoms): 72 to 270 s each on one H100.", "a search for forms and paths with the learned potential PET-MAD-S 1.6, which only proposes structures (97 atoms): 1,546 s on 8 vCPUs (Intel Xeon)."]}